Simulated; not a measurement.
{"material": "I4/mmm K₂HgO₂(001) on P-4m2 CdZnTe₂(001) [zincblende (100)]", "family": "junctions of semiconductors and insulators", "design": {"substrate": "CdZnTe2", "film": "K2HgO2", "fit": 1}, "method": "One abrupt interface between two stoichiometric slabs in vacuum, at 0 K, with the film strained to the substrate. Indices are on the axes of each space group's standard setting. Each crystal was relaxed beforehand in r²SCAN+rVV10 in VASP. The learned potential PET-MAD ranked its faces and endings, and with D3 chose the arrangement, and but for magnetic metals and some other magnets set the film's thinning and inner displacements and each slab's far face, which DFT holds as they are. r²SCAN+rVV10 in our DFT code (PAW, 480 eV, dipole correction) relaxed up to 6 Å on each side of the interface, and the same atoms of each slab alone, for up to three pairs of endings. The values are those of the pair with the highest work of separation less the cost of its two cuts, which is the potential's less what the bare slabs gain in DFT. Band edges are those of the unstrained bulk crystals in HSE06, plus any spin–orbit shift from r²SCAN in VASP, lined up by the atoms' potentials in each slab's middle, and followed to the interface along any field there.", "check_against_measurements": {"summary": "The valence offsets were compared with published measurements on 103 pairs, whatever face was measured, and the conduction offsets on 40, many of them derived from measured gaps. They were 0.91 and 0.93 eV off (root mean square). Half of the valence offsets were within 0.38 eV, but 19 missed by over 1 eV, and the worst by 3.9 eV. Sorted afterwards, those with a face that is said to be made neutral by a partly filled plane, or with a warning of a field, did no better than predicting no change, and those with a gap of over 6 eV were about 1.2 eV off. The work and the dipole are unchecked. About a fifth of the library was added after this comparison: most of its magnets, ordered alloys and semimetals, every crystal of over 24 atoms, and those with Pr, Nd or a noble gas.", "properties": {"valence offset": {"bar": "missed, with a mean error in a change of 0.92 eV, against a bar of 0.35 and 1.76 for predicting no change", "least_change_taken_as_resolved": "0.95 eV"}, "conduction offset": {"bar": "missed, with a mean error in a change of 0.70 eV, against a bar of 0.35 and 1.42 for predicting no change", "least_change_taken_as_resolved": "0.95 eV"}}}, "warnings": ["Under this face, CdZnTe₂'s ordered cell has planes with unlike shares of Cd and Zn, where a random alloy's are alike. So its bare levels and the values belong to this ordering and ending, and needn't be the alloy's.", "CdZnTe₂ is a small ordered cell, which stands for a crystal whose mixed atoms are usually disordered. Its gap and band edges may differ from a random one's by a few tenths of an eV.", "Nothing tests how far the two crystals would react in time, or whether this interface could be grown. Other faces, endings or oxygen contents can give very different values."], "caution": "Some of these results are doubtful; see the notes after them.", "substrate": {"formula": "CdZnTe2", "space_group": "P-4m2", "lattice_lengths_A": [4.431, 4.431, 6.381], "face": "(001)", "cells_in_the_ending": 2, "outer_planes_before_relaxing": "Zn, Te₂ at 1.5 Å", "on_the_relaxed_bare_face": "each element's outermost atom lies at a depth of 0.0 Å for Zn, 0.0 Å for Te and 1.8 Å for Cd", "hse06_gap_eV": 1.53, "r2scan_rvv10_gap_without_spin_orbit_coupling_eV": 1.36, "spin_orbit_coupling_included": true, "bare_ionisation_energy_eV": 5.2, "bare_electron_affinity_eV": 3.67}, "film": {"formula": "K2HgO2", "space_group": "I4/mmm", "lattice_lengths_A": [3.856, 3.856, 13.988], "face": "(001)", "cells_in_the_ending": 1, "outer_planes_before_relaxing": "K, O at 0.4 Å, Hg at 2.4 Å", "on_the_relaxed_bare_face": "each element's outermost atom lies at a depth of 0.0 Å for K, 0.3 Å for O and 2.3 Å for Hg", "note": "The lattice lengths are the unstrained crystal's, and the bare levels the strained film's.", "hse06_gap_eV": 3.29, "r2scan_rvv10_gap_without_spin_orbit_coupling_eV": 2.36, "spin_orbit_coupling_included": true, "bare_ionisation_energy_eV": 4.08, "bare_electron_affinity_eV": 0.79}, "fit": "5 cells of K₂HgO₂(001) on 4 of CdZnTe₂(001), with [120] along [010], in 78.5 Å² and 139 atoms; the film is strained by +2.8% and +2.8% in the plane and −0.9% along its normal", "values": {"valence_offset_eV": -0.91, "conduction_offset_eV": 0.85, "work_of_separation_J_per_m2": 0.43, "shortest_distance_across_A": 1.87, "interface_dipole_eV": -2.03, "alignment": "straddling (type I), with the lower conduction edge in CdZnTe₂ and the higher valence edge in CdZnTe₂"}, "standard_errors": {}, "definitions": {"valence_offset_eV": "The film's valence edge less the substrate's.", "conduction_offset_eV": "The film's conduction edge less the substrate's.", "work_of_separation_J_per_m2": "The energy to part the interface into two relaxed slabs, with the film still strained.", "shortest_distance_across_A": "The shortest distance between an atom of the substrate and one of the film.", "interface_dipole_eV": "How far joining raises the film's levels against the substrate's, from where a common vacuum level puts them."}, "search": ["the learned potential PET-MAD, with D3's dispersion, relaxed 32 placings, and has a work of separation of 0.48 J/m² for this one", "CdZnTe₂(001) is made neutral by a partly filled outer plane, and ends, before relaxing and in 2 cells of its face, in Zn, Te₂ at 1.5 Å", "K₂HgO₂ ends, before relaxing and in one cell of its face, in K, O at 0.4 Å, Hg at 2.4 Å", "CdZnTe₂'s indices are on its ordered cell's axes, and its (001) is the (100) face of its parent zincblende"], "other_endings": [], "bonding": "shortest distance across 1.87 Å (O–Zn, the film's atom first); contacts within 1.17 times their covalent radii and 0.7 Å of both atoms' shortest: O–Zn 1.3 per nm² at 1.87 Å, K–Te 6.4 per nm² at 3.34–3.92 Å, K–Zn 1.3 per nm² at 3.54 Å", "structure": {"cell_A": [[0.0, 8.861, 0.0], [-8.861, 0.0, 0.0], [0.0, 0.0, 57.6]], "symbols": "Zn Te Te Cd Cd Te Te Zn Zn Te Te Cd Cd Te Te Zn Zn Te Te Cd Cd Te Te Zn Zn Te Te Cd Cd Te Te Zn Zn Te Te Cd Cd Te Te Zn Zn Te Te Cd Cd Te Te Zn Zn Te Te Cd Cd Te Te Zn Zn Te Te Cd Cd Te Te Zn K O Hg O K K O Hg O K K O Hg O K K O Hg O K K O Hg O K K O Hg O K K O Hg O K K O Hg O K K O Hg O K K O Hg O K K O Hg O K K O Hg O K K O Hg O K K O Hg O K K O Hg O K", "substrate_atoms": 64, "positions_from_the_learned_potential_A": [[-6.64, 2.22, 6.62], [-6.64, 4.67, 6.63], [-2.21, 4.21, 6.63], [-8.85, 8.86, 8.41], [-8.85, 4.43, 8.41], [-0.01, 6.64, 10.15], [-8.85, 2.21, 10.15], [-6.65, 2.22, 11.6], [-6.65, 6.65, 11.6], [-6.65, 4.43, 13.06], [-2.22, 4.43, 13.06], [0.0, 0.0, 14.79], [0.0, 4.43, 14.79], [0.0, 6.65, 16.52], [0.0, 2.22, 16.52], [-6.65, 2.22, 17.98], [-6.65, 6.65, 17.98], [-6.65, 4.43, 19.45], [-2.22, 4.43, 19.45], [0.0, 0.0, 21.17], [0.0, 4.43, 21.17], [0.0, 6.65, 22.9], [0.0, 2.22, 22.9], [-6.65, 2.22, 24.36], [-6.65, 6.65, 24.36], [-6.65, 4.43, 25.86], [-2.24, 4.42, 25.78], [-0.05, 0.23, 27.59], [-0.08, 4.44, 27.55], [-0.19, 6.75, 29.25], [-8.82, 2.35, 29.38], [-6.63, 6.63, 28.93], [-2.21, 6.65, 6.62], [-2.21, 0.24, 6.63], [-6.64, 8.64, 6.63], [-4.42, 4.43, 8.41], [-4.42, 8.86, 8.41], [-4.44, 2.21, 10.15], [-4.42, 6.64, 10.15], [-2.22, 6.65, 11.6], [-2.22, 2.22, 11.6], [-2.22, 0.0, 13.06], [-6.65, 0.0, 13.06], [-4.43, 4.43, 14.79], [-4.43, 0.0, 14.79], [-4.43, 2.22, 16.52], [-4.43, 6.65, 16.52], [-2.22, 6.65, 17.98], [-2.22, 2.22, 17.98], [-2.22, 0.0, 19.45], [-6.65, 0.0, 19.45], [-4.43, 4.43, 21.17], [-4.43, 0.0, 21.17], [-4.43, 2.22, 22.9], [-4.43, 6.65, 22.9], [-2.22, 6.65, 24.36], [-2.22, 2.22, 24.36], [-2.18, 0.01, 25.78], [-6.65, 8.86, 25.86], [-4.38, 4.2, 27.56], [-4.35, 8.83, 27.53], [-4.57, 2.07, 29.35], [-4.21, 6.53, 29.24], [-2.28, 2.25, 30.53], [-3.25, 8.48, 50.98], [-0.59, 7.59, 50.6], [-5.91, 0.5, 48.62], [-5.92, 0.5, 46.65], [-3.26, 8.48, 46.3], [-5.92, 0.5, 44.06], [-3.26, 8.47, 43.7], [-3.26, 8.48, 41.71], [-3.26, 8.48, 39.73], [-5.92, 0.5, 39.37], [-3.26, 8.48, 37.12], [-0.62, 7.59, 36.83], [-5.84, 0.5, 34.88], [-5.79, 0.52, 32.92], [-3.37, 8.29, 32.26], [-8.57, 1.39, 50.98], [-5.91, 0.5, 50.6], [-2.37, 2.28, 48.62], [-2.38, 2.27, 46.65], [-8.58, 1.39, 46.3], [-2.37, 2.27, 44.06], [-8.58, 1.39, 43.7], [-8.58, 1.39, 41.71], [-8.58, 1.39, 39.73], [-2.37, 2.27, 39.37], [-8.57, 1.39, 37.12], [-5.91, 0.51, 36.85], [-2.36, 2.29, 34.4], [-2.34, 2.34, 32.39], [-8.33, 1.33, 32.5], [-1.48, 4.93, 50.98], [-7.68, 4.05, 50.6], [-4.14, 5.82, 48.62], [-4.15, 5.82, 46.65], [-1.49, 4.93, 46.3], [-4.14, 5.82, 44.06], [-1.49, 4.93, 43.7], [-1.49, 4.93, 41.71], [-1.49, 4.93, 39.73], [-4.14, 5.82, 39.37], [-1.49, 4.93, 37.12], [-7.7, 4.03, 36.84], [-4.13, 5.79, 34.86], [-4.14, 5.77, 32.9], [-1.4, 5.16, 32.25], [-6.8, 6.7, 50.98], [-4.14, 5.82, 50.6], [-0.6, 7.59, 48.62], [-0.61, 7.59, 46.65], [-6.8, 6.7, 46.3], [-0.6, 7.59, 44.06], [-6.8, 6.7, 43.7], [-6.8, 6.7, 41.71], [-6.8, 6.7, 39.73], [-0.6, 7.59, 39.37], [-6.8, 6.7, 37.12], [-4.13, 5.81, 36.83], [-0.64, 7.65, 34.86], [-0.64, 7.72, 32.89], [-6.84, 6.75, 32.44], [-5.03, 3.16, 50.98], [-2.37, 2.27, 50.6], [-7.69, 4.05, 48.62], [-7.7, 4.04, 46.65], [-5.03, 3.16, 46.3], [-7.69, 4.05, 44.06], [-5.03, 3.16, 43.7], [-5.03, 3.16, 41.71], [-5.03, 3.16, 39.73], [-7.69, 4.05, 39.37], [-5.03, 3.16, 37.12], [-2.37, 2.27, 36.36], [-7.75, 4.09, 34.87], [-7.79, 4.13, 32.91], [-5.27, 3.31, 32.37]], "relaxed_positions_A": [[-6.64, 2.22, 6.62], [-6.64, 4.67, 6.63], [-2.21, 4.21, 6.63], [-8.85, 8.86, 8.41], [-8.85, 4.43, 8.41], [-0.01, 6.64, 10.15], [-8.85, 2.21, 10.15], [-6.65, 2.22, 11.6], [-6.65, 6.65, 11.6], [-6.65, 4.43, 13.06], [-2.22, 4.43, 13.06], [0.0, 0.0, 14.79], [0.0, 4.43, 14.79], [0.0, 6.65, 16.52], [0.0, 2.22, 16.52], [-6.65, 2.22, 17.98], [-6.65, 6.65, 17.98], [-6.65, 4.43, 19.45], [-2.22, 4.43, 19.45], [0.0, 0.0, 21.17], [0.0, 4.43, 21.17], [0.0, 6.65, 22.9], [0.0, 2.22, 22.9], [-6.65, 2.22, 24.36], [-6.65, 6.65, 24.36], [-6.65, 4.43, 25.86], [-2.24, 4.42, 25.78], [-0.05, 0.22, 27.58], [-0.08, 4.45, 27.54], [-0.2, 6.75, 29.25], [-8.82, 2.35, 29.37], [-6.63, 6.63, 28.93], [-2.21, 6.65, 6.62], [-2.21, 0.24, 6.63], [-6.64, 8.64, 6.63], [-4.42, 4.43, 8.41], [-4.42, 8.86, 8.41], [-4.44, 2.21, 10.15], [-4.42, 6.64, 10.15], [-2.22, 6.65, 11.6], [-2.22, 2.22, 11.6], [-2.22, 0.0, 13.06], [-6.65, 0.0, 13.06], [-4.43, 4.43, 14.79], [-4.43, 0.0, 14.79], [-4.43, 2.22, 16.52], [-4.43, 6.65, 16.52], [-2.22, 6.65, 17.98], [-2.22, 2.22, 17.98], [-2.22, 0.0, 19.45], [-6.65, 0.0, 19.45], [-4.43, 4.43, 21.17], [-4.43, 0.0, 21.17], [-4.43, 2.22, 22.9], [-4.43, 6.65, 22.9], [-2.22, 6.65, 24.36], [-2.22, 2.22, 24.36], [-2.19, 0.01, 25.78], [-6.65, 8.86, 25.87], [-4.38, 4.21, 27.57], [-4.35, 8.82, 27.53], [-4.57, 2.07, 29.34], [-4.19, 6.53, 29.25], [-2.28, 2.25, 30.52], [-3.25, 8.48, 50.97], [-0.59, 7.6, 50.6], [-5.91, 0.51, 48.62], [-5.92, 0.51, 46.65], [-3.26, 8.48, 46.3], [-5.92, 0.51, 44.06], [-3.26, 8.48, 43.7], [-3.26, 8.48, 41.71], [-3.26, 8.48, 39.73], [-5.92, 0.51, 39.37], [-3.26, 8.48, 37.12], [-0.61, 7.59, 36.83], [-5.84, 0.51, 34.88], [-5.79, 0.51, 32.92], [-3.36, 8.31, 32.31], [-8.57, 1.39, 50.97], [-5.91, 0.51, 50.6], [-2.37, 2.28, 48.62], [-2.38, 2.28, 46.65], [-8.57, 1.39, 46.3], [-2.37, 2.28, 44.06], [-8.57, 1.39, 43.7], [-8.58, 1.39, 41.71], [-8.57, 1.39, 39.73], [-2.37, 2.28, 39.37], [-8.57, 1.39, 37.12], [-5.9, 0.52, 36.84], [-2.35, 2.29, 34.4], [-2.34, 2.34, 32.39], [-8.34, 1.33, 32.52], [-1.48, 4.94, 50.97], [-7.68, 4.05, 50.6], [-4.14, 5.83, 48.62], [-4.15, 5.82, 46.65], [-1.49, 4.94, 46.3], [-4.14, 5.82, 44.06], [-1.49, 4.94, 43.7], [-1.49, 4.94, 41.71], [-1.49, 4.94, 39.73], [-4.14, 5.82, 39.37], [-1.48, 4.94, 37.12], [-7.7, 4.04, 36.84], [-4.13, 5.79, 34.86], [-4.13, 5.76, 32.9], [-1.4, 5.16, 32.3], [-6.8, 6.71, 50.97], [-4.14, 5.82, 50.6], [-0.6, 7.6, 48.62], [-0.61, 7.59, 46.65], [-6.8, 6.71, 46.3], [-0.6, 7.6, 44.06], [-6.8, 6.71, 43.7], [-6.8, 6.71, 41.71], [-6.8, 6.71, 39.73], [-0.6, 7.6, 39.37], [-6.8, 6.71, 37.12], [-4.13, 5.82, 36.83], [-0.63, 7.65, 34.86], [-0.63, 7.72, 32.9], [-6.82, 6.74, 32.47], [-5.02, 3.17, 50.97], [-2.37, 2.28, 50.6], [-7.69, 4.05, 48.62], [-7.69, 4.05, 46.65], [-5.03, 3.17, 46.3], [-7.69, 4.05, 44.06], [-5.03, 3.16, 43.7], [-5.03, 3.16, 41.71], [-5.03, 3.17, 39.73], [-7.69, 4.05, 39.37], [-5.03, 3.17, 37.12], [-2.37, 2.27, 36.36], [-7.75, 4.09, 34.87], [-7.79, 4.13, 32.92], [-5.25, 3.3, 32.42]], "largest_force_eV_per_A": 0.033}, "notes_on_the_results": {"known_limit": "Our DFT code often warns that a k-mesh, which is shifted off Γ, lacks the crystal's symmetry. For 107 bulk crystals with that warning, the HSE06 gaps were within 0.1 eV of VASP's. Its effect on the slabs is untested. ", "warnings": ["CdZnTe₂'s bare levels, and so the dipole, are those of its partly filled plane, and may be far from a real surface's. So may the line-up, where the crystals hardly bond.", "The joined cell has rearranged, moving an atom of Zn in CdZnTe₂ by 1.8 Å, and another search could end elsewhere.", "Alone, the slab of CdZnTe₂ has rearranged, moving an atom of Zn by 1.4 Å. Its bare levels are that slab's, and the work is measured against it."]}, "run_times": ["structure search with the learned potential PET-MAD and D3 (139 atoms): 193 s on 16 vCPUs (AMD EPYC).", "r²SCAN+rVV10 potentials and edges of a bulk crystal in our DFT code, 2 runs (4 to 5 atoms): 5 to 7 s each on 16 vCPUs (AMD EPYC).", "HSE06 band edges of a bulk crystal in our DFT code, 2 runs (4 to 5 atoms): 8 to 10 s each on 16 vCPUs (AMD EPYC).", "r²SCAN+rVV10 relaxation of a slab in our DFT code, 3 runs (64 to 139 atoms): 58 to 248 s each on 16 vCPUs (Intel Xeon).", "r²SCAN+rVV10 single point of a slab in our DFT code (139 atoms): 247 s on 60 vCPUs (AMD EPYC).", "r²SCAN+rVV10 single point of a slab in our DFT code, 2 runs (64 to 75 atoms): 143 to 154 s each on 16 vCPUs (Intel Xeon)."]}